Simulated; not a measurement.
{"formula": "Fr3TcO4", "space_group": "Pmn2_1", "property": "effective masses", "method": {"name": "r²SCAN+rVV10 without spin–orbit coupling or phonons, as the bare bands' conductivity masses, averaged over each edge's carriers at 300 K", "program": "The DFT code and BoltzTraP2 26.3.1"}, "notes": ["A carrier's mass is the harmonic mean over directions.", "The distance to the next band is the least at one k-point, among the states within 0.1 eV of the edge.", "Spin–orbit coupling on its heavy atoms can change the masses markedly.", "The moments are held in their order, which a real crystal may have lost at 300 K. Another order, even of nearly the same energy, can halve or double a heavy mass.", "Values are capped at 50 mₑ. A heavier mass is only rough, and the interpolation's noise can make it far too light.", "The remaining notes are on the crystal's structure and ground state.", "Nearly all the compounds of Fr from which the hull is built are copies of like elements' compounds, so a missing competing phase is likelier than usual.", "Without a U, the gap in r²SCAN+rVV10 of a compound with moments on an open d shell can be several times too narrow.", "r²SCAN+rVV10 can choose the wrong magnetic order, or give one to a crystal that really has none."], "caution": "Some of these results are doubtful; see the notes after them.", "structure": {"cell": {"a": 8.681, "b": 7.384, "c": 6.851}, "sites": [["Fr", "2a", 0, 0.0938, 0], ["Fr", "4b", 0.2348, 0.3603, 0.4924], ["Tc", "2a", 0, 0.8351, 0.481], ["O", "2a", 0, 0.0816, 0.455], ["O", "2a", 0, 0.735, 0.2347], ["O", "4b", 0.174, 0.7606, 0.6071]], "relaxed_in": "r²SCAN+rVV10", "starting_structure": "a guess, made by putting other elements into another crystal's structure, with its cell estimated from like compounds, by learned potentials and a fit to DFT's volumes"}, "values": {"electron_mass_mₑ": 0.48, "electron_masses_by_direction_mₑ": {"along a": 0.45, "along b": 0.47, "along c": 0.53}, "electron_density_of_states_mass_mₑ": 0.48, "effective_density_of_conduction_states_at_300_K_per_cm3": 8.3e+18, "distance_to_the_next_conduction_band_of_its_spin_eV": 0.51, "hole_mass_mₑ": 39, "hole_masses_by_direction_mₑ": {"along a": 23, "along c": 33, "along b": "over 50"}, "hole_density_of_states_mass_mₑ": 15, "effective_density_of_valence_states_at_300_K_per_cm3": 1.5e+21, "distance_to_the_next_valence_band_of_its_spin_eV": 0.0}, "ground_state": {"method": "r²SCAN+rVV10", "program": "dft", "energy_above_hull_meV_per_atom": 0, "magnetic_order": "antiferromagnetic"}, "notes_on_the_results": {"notes": ["Holes: 23.2 mₑ along a, 33.2 along c and over 240 along b, with a harmonic mean of 38.8. Their density-of-states mass, with all bands and valleys, is 15.3 mₑ. At the edge's own wavevector, the next band of its spin lies 0.06 eV lower. Among the states within 0.1 eV of the edge, that vertical distance falls to zero.", "The gap of these bands, 0.36 eV, is well under HSE06's, 1.52, but HSE06 can overstate the gaps of such compounds, so either may be the nearer.", "The real crystal may be a metal, without these band edges.", "The magnetic cell is twice as large as the crystal's primitive cell. That folds the bands, so the next band can be the same one, brought from another wavevector.", "The remaining notes are on the crystal's structure and ground state.", "The crystal's relaxation moved far from the starting structure.", "Started from a learned potential's guess instead, DFT relaxes the crystal into another form, with space group Imm2 and 25.71 Å³ per atom, which is 31 meV per atom lower, and which the energy above the hull doesn't count.", "The ground state's band edges weren't searched for again with spin–orbit coupling, so its gap with that may be too wide."], "on_the_method": {"known_error": "We have no test on magnets or on bands as narrow as its holes', whose masses depend strongly on the functional, and whose real carriers often hop as small polarons."}}, "run_times": {"this_property": ["r²SCAN+rVV10 single point with band energies, 7 runs (32 atoms, 48 k-points, spin-polarised): from 4.9 min (bands at 1 k-point) to 46 min (bands at 320 k-points) on 16 vCPUs (Intel Xeon), summing to 2.1 h.", "BoltzTraP2, band interpolation and Boltzmann transport (32 atoms, 12 bands, 192 irreducible k-points): 11 s on 4 vCPUs (Intel Xeon).", "Together these used 34 vCPU-hours."]}}